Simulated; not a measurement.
{"series": "Adsorption of F on β-Ga₂O₃(010)", "what_changes": "how the surface is ended", "about": "These values are gathered from the members' own records, and the series may have further members that aren't given here. A pair of members is compared in the methods that have both. The methods disagree on it if two put it in opposite orders, each by more than any stated margin, and it's otherwise too close to tell if one is within that margin. Signs are counted likewise. A percentage is null where the mean size is within the margin. Agreement between methods doesn't show that they're right.", "quantities": [{"quantity": "adsorption energy, in eV", "methods_and_checks": ["Plane-wave PAW DFT, with one adsorbate in a periodic slab's cell. A learned potential proposed the poses, r²SCAN+rVV10 relaxed the best, and the other functionals took its lowest structure, which they relaxed again on metals and left as it was elsewhere, so another form may be lower in them. Each value is for the lowest structure found in which the adsorbate stays whole, counted from the clean slab and the free adsorbate, and is negative for binding. A member that reacted in every start, or in effect in its lowest structure, is missing. Reactions weren't searched for and no barrier was calculated, so a member with no remark on a lower product may be only metastable too. Members can also differ in their cell, as each one's coverage shows, and unlike surfaces in their slab's thickness and in how fully they're ended."], "members": [{"member": "bare β-Ga₂O₃(010)", "note": "0.7 per nm²; F bonded to the surface's Ga at 1.93 Å; counted from a metastable form of the clean slab; on a denser k-mesh than usual; this state may have a partly filled band, so its energy may depend more than usual on the coverage; its class is unchecked against measurements; its own record has a doubt", "r²SCAN+rVV10": -4.02, "rev-vdW-DF2": -4.15, "RPBE-D3": -3.82}, {"member": "fluorinated β-Ga₂O₃(010), with 2.9 terminal F and 8.7 bridging F per nm²", "note": "0.7 per nm²; F bonded to the surface's Ga at 1.91 Å, with 1 Ga–F bond of the slab opened, reaching below the outermost atoms; counted from a metastable form of the clean slab; its class is unchecked against measurements", "r²SCAN+rVV10": -1.66, "rev-vdW-DF2": -1.69, "RPBE-D3": -1.38, "HSE06-D3": -1.27, "ωB97M-V": -1.25}, {"member": "hydroxylated β-Ga₂O₃(010), with 5.8 terminal OH and 5.8 bridging OH per nm²", "note": "0.7 per nm²; F bonded to the surface's Ga at 1.83 Å, hydrogen-bonded, with 1 Ga–O bond of the slab opened; counted from a metastable form of the clean slab; its class is unchecked against measurements", "r²SCAN+rVV10": -2.3, "rev-vdW-DF2": -2.42, "RPBE-D3": -2.14, "HSE06-D3": -1.85, "ωB97M-V": -1.81}], "agreement": {"margin": 0.05, "all methods": {"on_each_member's_sign": {"agree": 3, "disagree": 0}, "on_each_pair's_order": {"agree": 3, "disagree": 0}}, "rev-vdW-DF2 against r²SCAN+rVV10": {"on_each_member's_sign": {"agree": 3, "disagree": 0}, "on_each_pair's_order": {"agree": 3, "disagree": 0}, "mean_difference": -0.0933, "mean_absolute_difference_as_percent_of_the_mean_size": 3.5, "mean_absolute_difference_in_changes_between_members_as_percent_of_their_mean_size": 4.2}, "RPBE-D3 against r²SCAN+rVV10": {"on_each_member's_sign": {"agree": 3, "disagree": 0}, "on_each_pair's_order": {"agree": 3, "disagree": 0}, "mean_difference": 0.213, "mean_absolute_difference_as_percent_of_the_mean_size": 8.0, "mean_absolute_difference_in_changes_between_members_as_percent_of_their_mean_size": 5.1}, "HSE06-D3 against r²SCAN+rVV10": {"on_each_member's_sign": {"agree": 2, "disagree": 0}, "on_each_pair's_order": {"agree": 1, "disagree": 0}, "mean_difference": 0.42, "mean_absolute_difference_as_percent_of_the_mean_size": 21.2, "mean_absolute_difference_in_changes_between_members_as_percent_of_their_mean_size": 9.4}, "ωB97M-V against r²SCAN+rVV10": {"on_each_member's_sign": {"agree": 2, "disagree": 0}, "on_each_pair's_order": {"agree": 1, "disagree": 0}, "mean_difference": 0.45, "mean_absolute_difference_as_percent_of_the_mean_size": 22.7, "mean_absolute_difference_in_changes_between_members_as_percent_of_their_mean_size": 12.5}}}]}